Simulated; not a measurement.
{"formula": "Fr2ZrSe3", "space_group": "Cmcm", "property": "Bader charges", "method": {"name": "r²SCAN+rVV10, with Bader's analysis of the density", "program": "our DFT code", "known_error": "In our tests on over 100 crystals, our DFT code's and VASP's mean charges of an element differed by 0.01 e in the median, and by about 0.3 e at most, in perchlorates, where our DFT code's match a calculation with all the electrons."}, "notes": ["A Bader charge is not an oxidation state: in a salt it's usually smaller, and in an alloy it also counts how the atoms share the space.", "Our own script averages the atoms' charges, and gives any maximum of the density on a bond between two like atoms of a non-metal or metalloid to those atoms.", "The values leave out spin–orbit coupling.", "The remaining notes are on the crystal's structure and ground state.", "Nearly all the compounds of Fr from which the hull is built are copies of like elements' compounds, so a missing competing phase is likelier than usual.", "The gap in r²SCAN+rVV10 is typically 20 to 30% too narrow, by our tests."], "values": {"mean_charges_e": {"Fr": 0.8, "Zr": 1.97, "Se": -1.19}, "mean_basin_volumes_Å3": {"Fr": 44.7, "Zr": 14.9, "Se": 41.6}}, "structure": {"cell": {"a": 13.278, "b": 9.661, "c": 7.142}, "sites": [["Fr", "8g", 0.1544, 0.1619, 0.25], ["Zr", "4c", 0, 0.5809, 0.25], ["Se", "4c", 0, 0.8384, 0.25], ["Se", "8e", 0.3643, 0, 0]], "relaxed_in": "r²SCAN+rVV10", "starting_structure": "a guess, made by putting other elements into another crystal's structure, with its cell estimated from like compounds, by learned potentials and a fit to DFT's volumes"}, "ground_state": {"method": "r²SCAN+rVV10", "program": "our DFT code", "energy_above_hull_meV_per_atom": 0, "magnetic_order": "none"}, "run_times": {"this_property": ["Our DFT code, r²SCAN+rVV10 single point with Bader charges (12 atoms, 90 k-points): 89 s on 4 vCPUs (Intel Xeon)."]}}